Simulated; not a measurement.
{"subject": "Diffusion of H along the Σ3 (112)[1-10] symmetric tilt boundary of Cu (fcc)", "series": ["Solutes and the host's own atoms diffusing along the Σ3 (112)[1-10] symmetric tilt boundary of Cu (fcc), in which the moving element changes", "Diffusion of H along grain boundaries of Cu (fcc), in which the boundary changes", "Diffusion of H along the Σ3 (112)[1-10] symmetric tilt boundary of metals, in which the host changes"], "method": "Plane-wave PAW r²SCAN, at a cutoff of 510 eV, with no spin–orbit coupling, zero-point energy, tunnelling or entropy. The periodic cell has 232 sites and one defect, 8.0 Å from its images. Its size is fixed, as are the atoms at its second boundary, 21.3 Å away. The perfect crystal's cell has 108 sites, and meshes that are about as dense. A learned potential proposed the defect's forms and the hops between them, some of several atoms at once, within about 4.5 Å of the boundary. An optimiser of ours then relaxed on r²SCAN's forces the forms that might be lowest, and the forms and saddles of the lowest routes, aiming at 0.03 eV/Å, on 6 k-points and with a Gaussian smearing of 0.25 eV. Those runs had no spin. Hops in which atoms pass from site to site in a ring round the cell were left out. Each relaxed hop was traced from end to end, in steps that move no atom by more than about 0.7 Å, so a short one may have no points but its ends and its top. No frequencies were calculated. Each energy is a single point on 21 k-points, with a search for lower electronic states, extrapolated from a smearing of 0.15 eV. There the program solves a few k-points and interpolates to the rest, and the search's trials take a coarser mesh. The other methods are such single points on r²SCAN's deciding structures, on 21 k-points, scaled to their own volume of Cu: PBEsol (480 eV, lengths × 0.9964) and RPBE (480 eV, lengths × 1.0269). Lengths, charges and moments are r²SCAN's. A route is a chain of hops that carries H on without end, at least partly along the named direction, and its migration barrier is its highest point over that defect's lowest form. Each activation energy counts from the lowest state in its own cell, so where the boundary binds the mover it can have a higher one than the crystal and still carry more. An activation energy adds the cost of forming that defect from the lowest state of H in the same cell, with the host's atoms taken from or given to the perfect crystal. H was made to travel only as an interstitial.", "known_errors": "In random cases without a gap, a second search, twice as hard and on another potential, changed the easiest direction's value by 0.03 eV on average (2% of the mean value), and by over 0.1 eV in 4 of 32, and the other direction's by 0.02 eV on average (1% of the mean value), and by over 0.1 eV in 3 of 32. In tests, mostly of metals' grain boundaries, a new search in a cell of about twice the area changed the easiest direction's value by 0.15 eV on average (8% of the mean value), and by over 0.1 eV in 7 of 12, and the other direction's by 0.13 eV on average (6% of the mean value), and by over 0.1 eV in 3 of 11. One ordered boundary or interface at 0 K isn't a real one, which is more disordered and has many routes.", "lab_check": "This sort missed its lab check, of activation energies in metals. Differences between guests in one metal were off by 0.41 eV, or 148% of their measured size. Differences between metals' self-diffusion were off by 0.50 eV, or 54% of their measured size. Most guests' measurements are of the triple product, which includes segregation, and were compared with the route's top over the guest in the perfect crystal. The median of three of our higher-energy boundaries stood for a polycrystal. Each was taken in its easiest direction, though a real polycrystal needs the harder ones too.", "clean_boundary": {"method": "r²SCAN", "crystal": "fcc", "sigma": 3, "disorientation_deg": 60.0, "energy_J_m2": 0.657, "excess_volume_A": 0.1, "work_of_separation_J_m2": 2.94, "roomiest_hole_radius_A": 1.91, "roomiest_hole_radius_in_the_bulk_A": 1.79, "repeat_in_coincidence_cells": 1, "found_by": "A search of 1,000 trials on interatomic potentials, ranked by the learned PET-MAD, varied the grains' slide, the boundary's number of atoms and its repeat, at the crystal's composition. r²SCAN relaxed the lowest candidates, and this is the lowest of those that ended soundly, or the simplest that ties with it."}, "in_the_perfect_crystal": [{"defect": "H on a site", "searched": {"PET-MAD": {"starts": 5, "forms": 1}, "r²SCAN": {"forms": 1}}, "forms": [{"form": "A", "H": {"neighbours_A": {"Cu": [1.69, 1.69, 1.69]}, "next_atom_beyond_those_A": 2.79, "Voronoi_volume_A3": 10.0, "from_the_nearest_Cu_site_A": 1.2, "Bader_charge_e": -0.24}, "over_the_lowest_form_eV": {"r²SCAN": 0.0}}], "lowest_form_over_the_lowest_state_of_H_here_eV": {"r²SCAN": 0.96, "PBEsol": 1.08, "RPBE": 0.84}}, {"defect": "H as an interstitial", "searched": {"PET-MAD": {"starts": 23, "forms": 2, "paths": 8}, "r²SCAN": {"forms": 2, "paths": 1}}, "forms": [{"form": "A", "H": {"neighbours_A": {"Cu": [1.83, 1.83, 1.83, 1.83, 1.83, 1.83]}, "next_atom_beyond_those_A": 3.11, "Voronoi_volume_A3": 6.1, "Bader_charge_e": -0.28}, "over_the_lowest_form_eV": {"r²SCAN": 0.0}}, {"form": "B", "H": {"neighbours_A": {"Cu": [1.64, 1.64, 1.64, 1.64]}, "next_atom_beyond_those_A": 2.98, "Voronoi_volume_A3": 7.0, "Bader_charge_e": -0.3}, "over_the_lowest_form_eV": {"r²SCAN": 0.21}}], "lowest_form_over_the_lowest_state_of_H_here_eV": {"r²SCAN": 0.0, "PBEsol": 0.0, "RPBE": 0.0}, "main_hops": [{"hop": 1, "between_forms": ["A", "B"], "atoms_that_move_A": [["H", 1.54]], "H_at_the_top": {"neighbours_A": {"Cu": [1.59, 1.59, 1.59]}, "next_atom_beyond_those_A": 2.13, "Voronoi_volume_A3": 6.9, "Bader_charge_e": -0.27}, "top_over_its_two_ends_eV": {"r²SCAN": [0.36, 0.15]}, "top_over_the_lowest_form_eV": {"r²SCAN": 0.36}}], "lowest_route_in_any_direction": {"hops_in_a_repeat": 2, "repeat_A": 2.53, "highest_hop": 1, "migration_barrier_eV": {"r²SCAN": 0.36, "PBEsol": 0.4, "RPBE": 0.31}}}], "at_the_boundary": [{"defect": "H on a site", "searched": {"PET-MAD": {"starts": 28, "forms": 14}, "r²SCAN": {"forms": 4}}, "forms": [{"form": "A", "H": {"height_A": 4.09, "neighbours_A": {"Cu": [1.78, 1.85, 1.85, 1.86, 1.86]}, "next_atom_beyond_those_A": 2.98, "Voronoi_volume_A3": 8.6, "from_the_nearest_Cu_site_A": 1.5, "Bader_charge_e": -0.27}, "over_the_lowest_form_eV": {"r²SCAN": 0.0}}], "lowest_form_over_the_lowest_state_of_H_here_eV": {"r²SCAN": 0.59, "PBEsol": 0.67, "RPBE": 0.52}}, {"defect": "H as an interstitial", "searched": {"PET-MAD": {"starts": 97, "forms": 43, "paths": 495}, "r²SCAN": {"forms": 16, "paths": 7, "further_tops_looked_at": 18}}, "forms": [{"form": "A", "H": {"height_A": 1.35, "neighbours_A": {"Cu": [1.72, 1.79, 1.8, 1.8, 1.81]}, "next_atom_beyond_those_A": 2.75, "Voronoi_volume_A3": 6.8, "Bader_charge_e": -0.27}, "over_the_lowest_form_eV": {"r²SCAN": 0.0}}, {"form": "B", "H": {"height_A": 0.29, "neighbours_A": {"Cu": [1.81, 1.81, 1.81, 1.81, 1.97, 1.98]}, "next_atom_beyond_those_A": 3.13, "Voronoi_volume_A3": 6.6, "Bader_charge_e": -0.28}, "over_the_lowest_form_eV": {"r²SCAN": 0.0}}, {"form": "C", "H": {"height_A": 2.38, "neighbours_A": {"Cu": [1.76, 1.81, 1.84, 1.84, 1.91, 1.91]}, "next_atom_beyond_those_A": 3.03, "Voronoi_volume_A3": 6.3, "Bader_charge_e": -0.28}, "over_the_lowest_form_eV": {"r²SCAN": 0.03}}, {"form": "D", "H": {"height_A": 1.86, "neighbours_A": {"Cu": [1.74, 1.8, 1.81, 1.81, 1.81]}, "next_atom_beyond_those_A": 2.58, "Voronoi_volume_A3": 6.8, "Bader_charge_e": -0.25}, "over_the_lowest_form_eV": {"r²SCAN": 0.07}}, {"form": "E", "H": {"height_A": 2.09, "neighbours_A": {"Cu": [1.73, 1.76, 1.85, 1.86, 2.01, 2.01]}, "next_atom_beyond_those_A": 3.04, "Voronoi_volume_A3": 6.7, "Bader_charge_e": -0.27}, "over_the_lowest_form_eV": {"r²SCAN": 0.09}}, {"form": "F", "H": {"height_A": 1.67, "neighbours_A": {"Cu": [1.7, 1.7, 1.73, 1.76]}, "next_atom_beyond_those_A": 2.37, "Voronoi_volume_A3": 7.2, "Bader_charge_e": -0.28}, "over_the_lowest_form_eV": {"r²SCAN": 0.12}}, {"form": "G", "H": {"height_A": 1.48, "neighbours_A": {"Cu": [1.64, 1.65, 1.65, 1.65]}, "next_atom_beyond_those_A": 2.58, "Voronoi_volume_A3": 6.8, "Bader_charge_e": -0.32}, "over_the_lowest_form_eV": {"r²SCAN": 0.14}}, {"form": "H", "H": {"height_A": 2.32, "neighbours_A": {"Cu": [1.66, 1.66, 1.66, 1.69]}, "next_atom_beyond_those_A": 2.56, "Voronoi_volume_A3": 7.1, "Bader_charge_e": -0.3}, "over_the_lowest_form_eV": {"r²SCAN": 0.16}}, {"form": "I", "H": {"height_A": 1.8, "neighbours_A": {"Cu": [1.64, 1.64, 1.65, 1.65]}, "next_atom_beyond_those_A": 2.86, "Voronoi_volume_A3": 7.0, "Bader_charge_e": -0.3}, "over_the_lowest_form_eV": {"r²SCAN": 0.24}}], "lowest_form_over_the_lowest_state_of_H_here_eV": {"r²SCAN": 0.0, "PBEsol": 0.0, "RPBE": 0.0}, "main_hops": [{"hop": 1, "between_forms": ["E", "F"], "atoms_that_move_A": [["H", 1.39]], "H_at_the_top": {"height_A": 1.93, "neighbours_A": {"Cu": [1.69, 1.7, 1.73]}, "next_atom_beyond_those_A": 1.96, "Voronoi_volume_A3": 7.0, "Bader_charge_e": -0.26}, "top_over_its_two_ends_eV": {"r²SCAN": [0.09, 0.05]}, "top_over_the_lowest_form_eV": {"r²SCAN": 0.18}}, {"hop": 2, "between_forms": ["H", "C"], "atoms_that_move_A": [["H", 1.4]], "H_at_the_top": {"height_A": 2.35, "neighbours_A": {"Cu": [1.63, 1.63, 1.64]}, "next_atom_beyond_those_A": 2.14, "Voronoi_volume_A3": 7.1, "Bader_charge_e": -0.27}, "top_over_its_two_ends_eV": {"r²SCAN": [0.11, 0.23]}, "top_over_the_lowest_form_eV": {"r²SCAN": 0.26}}, {"hop": 3, "between_forms": ["A", "G"], "atoms_that_move_A": [["H", 1.49]], "H_at_the_top": {"height_A": 1.43, "neighbours_A": {"Cu": [1.59, 1.6, 1.6]}, "next_atom_beyond_those_A": 2.14, "Voronoi_volume_A3": 7.1, "Bader_charge_e": -0.29}, "top_over_its_two_ends_eV": {"r²SCAN": [0.31, 0.17]}, "top_over_the_lowest_form_eV": {"r²SCAN": 0.31}}, {"hop": 4, "between_forms": ["I", "C"], "atoms_that_move_A": [["H", 1.49]], "H_at_the_top": {"height_A": 2.08, "neighbours_A": {"Cu": [1.61, 1.62, 1.63]}, "next_atom_beyond_those_A": 2.07, "Voronoi_volume_A3": 6.9, "Bader_charge_e": -0.27}, "top_over_its_two_ends_eV": {"r²SCAN": [0.1, 0.3]}, "top_over_the_lowest_form_eV": {"r²SCAN": 0.34}}, {"hop": 5, "between_forms": ["I", "D"], "atoms_that_move_A": [["H", 1.61]], "H_at_the_top": {"height_A": 1.77, "neighbours_A": {"Cu": [1.58, 1.58, 1.58]}, "next_atom_beyond_those_A": 2.18, "Voronoi_volume_A3": 7.2, "Bader_charge_e": -0.27}, "top_over_its_two_ends_eV": {"r²SCAN": [0.19, 0.36]}, "top_over_the_lowest_form_eV": {"r²SCAN": 0.43}}], "lowest_route_along_[1-10]": {"hops_in_a_repeat": 2, "repeat_A": {"[1-10]": 2.53, "[11-1]": 0.0}, "highest_hop": 1, "migration_barrier_eV": {"r²SCAN": 0.18, "PBEsol": 0.18, "RPBE": 0.16}}, "lowest_route_along_[11-1]": {"hops_in_a_repeat": 6, "repeat_A": {"[1-10]": 2.53, "[11-1]": 6.19}, "highest_hop": 5, "migration_barrier_eV": {"r²SCAN": 0.43, "PBEsol": 0.49, "RPBE": 0.37}}}], "result": {"in the perfect crystal": {"carried_in_r²SCAN_by": "H as an interstitial", "activation_energy_eV": {"r²SCAN": 0.36, "PBEsol": 0.4, "RPBE": 0.31}}, "along [1-10]": {"carried_in_r²SCAN_by": "H as an interstitial", "activation_energy_eV": {"r²SCAN": 0.18, "PBEsol": 0.18, "RPBE": 0.16}}, "along [11-1]": {"carried_in_r²SCAN_by": "H as an interstitial", "activation_energy_eV": {"r²SCAN": 0.43, "PBEsol": 0.49, "RPBE": 0.37}}, "segregation_energy_eV_negative_if_bound": {"r²SCAN": -0.07, "PBEsol": -0.07, "RPBE": -0.05}, "easiest_top_over_the_lowest_state_in_the_perfect_crystal_eV": {"r²SCAN": 0.11, "PBEsol": 0.11, "RPBE": 0.11}, "easiest_direction_less_the_perfect_crystal_eV": {"r²SCAN": -0.18, "PBEsol": -0.22, "RPBE": -0.16}, "agreement": "The methods agree on the sign. In r²SCAN, PBEsol and RPBE the activation energy is lower along the boundary. They span 0.06 eV, or 27% of the largest.", "with_the_segregation_energy_counted": {"about": "That difference plus the segregation energy is the change in the activation energy of the flux of H, while it's dilute and in equilibrium with the perfect crystal. A strongly bound one soon fills its sites, and then gains less.", "easiest_direction_less_the_perfect_crystal_eV": {"r²SCAN": -0.25, "PBEsol": -0.29, "RPBE": -0.21}, "agreement": "The methods agree on the sign. In r²SCAN, PBEsol and RPBE that flux has a lower activation energy along the boundary. They span 0.08 eV, or 28% of the largest."}, "log10_rates": {"about": "The common logarithm of (kT/h) exp(−E/kT), per second, with that activation energy as E. The prefactor is assumed, and entropies and correlation are left out, so it may be off by a few powers of ten.", "at_100_C": {"easiest direction": {"r²SCAN": 10.5, "PBEsol": 10.5, "RPBE": 10.7, "spread": 0.2}, "perfect crystal": {"r²SCAN": 8.0, "PBEsol": 7.5, "RPBE": 8.7, "spread": 1.2}}, "at_400_C": {"easiest direction": {"r²SCAN": 11.8, "PBEsol": 11.8, "RPBE": 11.9, "spread": 0.1}, "perfect crystal": {"r²SCAN": 10.5, "PBEsol": 10.2, "RPBE": 10.8, "spread": 0.6}}}}, "structures": {"of": "H as an interstitial, at the boundary, relaxed in r²SCAN", "cell_A": [[5.0567, 6.1932, 0.0], [-5.0567, 6.1932, 0.0], [0.0, 0.0, 42.5377]], "boundary_at_z_A": 21.27, "symbols": "Cu Cu Cu Cu Cu Cu Cu Cu Cu Cu Cu Cu Cu Cu Cu Cu Cu Cu Cu Cu Cu Cu Cu Cu Cu Cu Cu Cu Cu Cu Cu Cu Cu Cu Cu Cu Cu Cu Cu Cu Cu Cu Cu Cu Cu Cu Cu Cu Cu Cu Cu Cu Cu Cu Cu Cu Cu Cu Cu Cu Cu Cu Cu Cu Cu Cu Cu Cu Cu Cu Cu Cu Cu Cu Cu Cu Cu Cu Cu Cu Cu Cu Cu Cu Cu Cu Cu Cu Cu Cu Cu Cu Cu Cu Cu Cu Cu Cu Cu Cu Cu Cu Cu Cu Cu Cu Cu Cu Cu Cu Cu Cu Cu Cu Cu Cu Cu Cu Cu Cu Cu Cu Cu Cu Cu Cu Cu Cu Cu Cu Cu Cu Cu Cu Cu Cu Cu Cu Cu Cu Cu Cu Cu Cu Cu Cu Cu Cu Cu Cu Cu Cu Cu Cu Cu Cu Cu Cu Cu Cu Cu Cu Cu Cu Cu Cu Cu Cu Cu Cu Cu Cu Cu Cu Cu Cu Cu Cu Cu Cu Cu Cu Cu Cu Cu Cu Cu Cu Cu Cu Cu Cu Cu Cu Cu Cu Cu Cu Cu Cu Cu Cu Cu Cu Cu Cu Cu Cu Cu Cu Cu Cu Cu Cu Cu Cu Cu Cu Cu Cu Cu Cu Cu Cu Cu Cu Cu Cu Cu Cu Cu Cu H", "lowest_form_A": [[-1.26, 10.34, 0.87], [-2.53, 6.25, 0.92], [-2.53, 9.82, 40.98], [-1.26, 11.95, 41.42], [-1.26, 8.12, 42.4], [1.26, 4.15, 0.87], [0.0, 0.06, 0.92], [0.0, 3.63, 40.98], [1.26, 5.76, 41.42], [1.26, 1.93, 42.4], [1.26, 10.34, 0.87], [0.0, 6.25, 0.92], [0.0, 9.82, 40.98], [1.26, 11.95, 41.42], [1.26, 8.12, 42.4], [3.79, 10.34, 0.87], [2.53, 6.25, 0.92], [2.53, 9.82, 40.98], [3.79, 11.95, 41.42], [3.79, 8.12, 42.4], [-2.53, 8.52, 2.02], [-1.26, 6.57, 2.96], [-2.53, 10.68, 3.25], [-1.26, 8.7, 4.21], [-2.53, 6.65, 5.03], [-1.26, 10.78, 5.56], [-2.53, 8.74, 6.4], [-1.26, 6.66, 7.16], [-2.53, 10.8, 7.81], [-1.26, 8.74, 8.58], [-2.53, 6.67, 9.32], [-1.26, 10.8, 10.02], [-2.53, 8.74, 10.77], [-1.26, 6.67, 11.5], [-2.53, 10.8, 12.21], [-1.26, 8.74, 12.96], [-2.53, 6.68, 13.68], [-1.26, 10.8, 14.4], [-2.53, 8.74, 15.17], [-1.27, 6.68, 15.87], [-2.53, 10.81, 16.57], [-1.27, 8.75, 17.39], [-2.53, 6.7, 18.03], [-1.26, 10.8, 18.74], [-2.52, 8.77, 19.7], [-1.27, 6.67, 20.16], [-1.26, 10.47, 21.13], [-1.27, 8.25, 22.15], [-2.54, 12.34, 22.2], [-2.53, 10.07, 23.31], [-1.27, 12.02, 24.24], [-2.53, 7.91, 24.53], [-1.27, 9.89, 25.49], [-2.53, 11.94, 26.31], [-1.27, 7.81, 26.85], [-2.53, 9.85, 27.68], [-1.27, 11.93, 28.44], [-2.53, 7.8, 29.09], [-1.27, 9.85, 29.87], [-2.53, 11.92, 30.6], [-1.27, 7.79, 31.3], [-2.53, 9.86, 32.05], [-1.27, 11.92, 32.78], [-2.53, 7.79, 33.49], [-1.26, 9.86, 34.25], [-2.53, 11.92, 34.97], [-1.26, 7.8, 35.68], [-2.53, 9.86, 36.45], [-1.26, 11.92, 37.14], [-2.53, 7.8, 37.85], [-1.26, 9.86, 38.68], [-2.53, 11.91, 39.31], [-1.26, 7.8, 40.01], [0.0, 2.32, 2.02], [1.27, 0.37, 2.96], [0.0, 4.48, 3.25], [1.27, 2.51, 4.21], [0.0, 0.45, 5.03], [1.27, 4.58, 5.56], [0.0, 2.54, 6.4], [1.27, 0.47, 7.16], [0.0, 4.6, 7.81], [1.26, 2.54, 8.59], [0.0, 0.48, 9.32], [1.26, 4.61, 10.02], [0.0, 2.54, 10.77], [1.26, 0.48, 11.5], [0.0, 4.61, 12.21], [1.26, 2.55, 12.96], [-0.0, 0.48, 13.68], [1.26, 4.61, 14.4], [-0.0, 2.55, 15.17], [1.26, 0.49, 15.86], [-0.0, 4.61, 16.57], [1.26, 2.55, 17.38], [-0.0, 0.5, 18.04], [1.3, 4.62, 18.73], [-0.0, 2.53, 19.7], [1.26, 0.45, 20.16], [1.29, 4.27, 21.16], [1.26, 2.04, 22.18], [-0.0, 6.16, 22.21], [-0.01, 3.88, 23.31], [1.26, 5.83, 24.24], [-0.01, 1.72, 24.54], [1.26, 3.69, 25.5], [-0.0, 5.75, 26.31], [1.26, 1.62, 26.85], [-0.0, 3.66, 27.68], [1.26, 5.73, 28.44], [-0.0, 1.6, 29.09], [1.26, 3.66, 29.87], [-0.0, 5.73, 30.6], [1.26, 1.6, 31.3], [-0.0, 3.66, 32.05], [1.26, 5.73, 32.78], [-0.0, 1.6, 33.49], [1.26, 3.66, 34.25], [-0.0, 5.73, 34.97], [1.26, 1.6, 35.68], [0.0, 3.66, 36.45], [1.26, 5.72, 37.14], [0.0, 1.6, 37.85], [1.26, 3.66, 38.68], [0.0, 5.72, 39.31], [1.26, 1.6, 40.01], [0.0, 8.52, 2.02], [1.27, 6.57, 2.96], [0.0, 10.67, 3.25], [1.27, 8.7, 4.21], [0.0, 6.65, 5.03], [1.27, 10.78, 5.56], [0.0, 8.74, 6.4], [1.27, 6.66, 7.16], [0.0, 10.8, 7.81], [1.26, 8.74, 8.58], [0.0, 6.67, 9.32], [1.26, 10.8, 10.02], [0.0, 8.74, 10.77], [1.26, 6.67, 11.5], [0.0, 10.8, 12.21], [1.26, 8.74, 12.96], [-0.0, 6.68, 13.69], [1.26, 10.8, 14.4], [-0.0, 8.74, 15.17], [1.26, 6.68, 15.87], [-0.0, 10.81, 16.57], [1.26, 8.75, 17.39], [-0.0, 6.71, 18.03], [1.25, 10.8, 18.74], [-0.0, 8.78, 19.71], [1.27, 6.67, 20.16], [1.26, 10.47, 21.13], [1.26, 8.25, 22.15], [-0.0, 12.33, 22.2], [-0.0, 10.08, 23.3], [1.26, 12.03, 24.23], [-0.0, 7.92, 24.52], [1.26, 9.89, 25.49], [-0.0, 11.94, 26.31], [1.26, 7.82, 26.85], [-0.0, 9.85, 27.68], [1.26, 11.93, 28.44], [-0.0, 7.8, 29.09], [1.26, 9.85, 29.87], [-0.0, 11.92, 30.6], [1.26, 7.79, 31.3], [-0.0, 9.86, 32.05], [1.26, 11.92, 32.78], [-0.0, 7.79, 33.49], [1.26, 9.86, 34.25], [-0.0, 11.92, 34.97], [1.26, 7.8, 35.68], [0.0, 9.86, 36.45], [1.26, 11.92, 37.14], [0.0, 7.8, 37.85], [1.26, 9.86, 38.68], [0.0, 11.91, 39.31], [1.26, 7.8, 40.01], [2.53, 8.52, 2.02], [3.8, 6.57, 2.96], [2.53, 10.68, 3.25], [3.8, 8.7, 4.21], [2.53, 6.65, 5.03], [3.8, 10.78, 5.56], [2.53, 8.74, 6.4], [3.79, 6.66, 7.16], [2.53, 10.8, 7.81], [3.79, 8.74, 8.59], [2.53, 6.67, 9.32], [3.79, 10.8, 10.02], [2.53, 8.74, 10.77], [3.79, 6.67, 11.5], [2.53, 10.8, 12.21], [3.79, 8.74, 12.96], [2.53, 6.68, 13.68], [3.79, 10.8, 14.4], [2.52, 8.74, 15.17], [3.79, 6.68, 15.86], [2.52, 10.81, 16.57], [3.78, 8.74, 17.38], [2.53, 6.7, 18.03], [3.76, 10.81, 18.72], [2.51, 8.77, 19.7], [3.78, 6.64, 20.16], [3.76, 10.46, 21.16], [3.79, 8.24, 22.17], [2.53, 12.34, 22.2], [2.52, 10.07, 23.31], [3.79, 12.02, 24.24], [2.52, 7.91, 24.53], [3.78, 9.88, 25.5], [2.52, 11.94, 26.31], [3.79, 7.81, 26.85], [2.52, 9.85, 27.68], [3.79, 11.93, 28.44], [2.52, 7.8, 29.09], [3.79, 9.85, 29.87], [2.53, 11.92, 30.6], [3.79, 7.79, 31.3], [2.53, 9.86, 32.05], [3.79, 11.92, 32.78], [2.53, 7.79, 33.49], [3.79, 9.86, 34.25], [2.53, 11.92, 34.97], [3.79, 7.8, 35.68], [2.53, 9.86, 36.45], [3.79, 11.92, 37.14], [2.53, 7.8, 37.85], [3.79, 9.86, 38.68], [2.53, 11.91, 39.31], [3.79, 7.8, 40.01], [-0.01, 4.24, 19.92]], "top_of_the_easiest_route_A": [[-1.26, 10.34, 0.87], [-2.53, 6.25, 0.92], [-2.53, 9.82, 40.98], [-1.26, 11.95, 41.42], [-1.26, 8.12, 42.4], [1.26, 4.15, 0.87], [0.0, 0.06, 0.92], [0.0, 3.63, 40.98], [1.26, 5.76, 41.42], [1.26, 1.93, 42.4], [1.26, 10.34, 0.87], [0.0, 6.25, 0.92], [0.0, 9.82, 40.98], [1.26, 11.95, 41.42], [1.26, 8.12, 42.4], [3.79, 10.34, 0.87], [2.53, 6.25, 0.92], [2.53, 9.82, 40.98], [3.79, 11.95, 41.42], [3.79, 8.12, 42.4], [-2.53, 8.52, 2.02], [-1.26, 6.56, 2.95], [-2.52, 10.67, 3.25], [-1.26, 8.7, 4.21], [-2.53, 6.64, 5.03], [-1.26, 10.77, 5.56], [-2.53, 8.73, 6.4], [-1.26, 6.65, 7.16], [-2.53, 10.78, 7.8], [-1.26, 8.72, 8.58], [-2.53, 6.66, 9.32], [-1.27, 10.78, 10.01], [-2.53, 8.72, 10.77], [-1.27, 6.66, 11.5], [-2.53, 10.78, 12.21], [-1.27, 8.72, 12.96], [-2.53, 6.65, 13.68], [-1.27, 10.78, 14.39], [-2.53, 8.72, 15.17], [-1.27, 6.66, 15.85], [-2.54, 10.78, 16.57], [-1.27, 8.71, 17.39], [-2.53, 6.66, 18.01], [-1.27, 10.77, 18.73], [-2.54, 8.74, 19.7], [-1.27, 6.63, 20.14], [-1.28, 10.41, 21.12], [-1.26, 8.2, 22.2], [-2.54, 12.29, 22.15], [-2.54, 10.07, 23.3], [-1.29, 12.06, 24.2], [-2.52, 7.97, 24.62], [-1.27, 9.96, 25.51], [-2.54, 12.04, 26.3], [-1.27, 7.9, 26.89], [-2.53, 9.95, 27.7], [-1.27, 12.01, 28.45], [-2.53, 7.88, 29.11], [-1.27, 9.93, 29.88], [-2.54, 11.99, 30.61], [-1.27, 7.86, 31.32], [-2.53, 9.92, 32.06], [-1.27, 11.98, 32.79], [-2.53, 7.84, 33.5], [-1.27, 9.9, 34.26], [-2.53, 11.96, 34.97], [-1.27, 7.83, 35.68], [-2.53, 9.89, 36.46], [-1.26, 11.94, 37.15], [-2.53, 7.82, 37.85], [-1.26, 9.87, 38.68], [-2.53, 11.92, 39.31], [-1.26, 7.8, 40.01], [0.0, 2.32, 2.02], [1.27, 0.37, 2.95], [0.0, 4.48, 3.25], [1.27, 2.51, 4.21], [0.0, 0.45, 5.03], [1.27, 4.58, 5.56], [0.0, 2.53, 6.4], [1.26, 0.46, 7.16], [-0.0, 4.59, 7.8], [1.26, 2.53, 8.58], [-0.0, 0.46, 9.32], [1.26, 4.59, 10.01], [-0.0, 2.53, 10.77], [1.26, 0.46, 11.5], [-0.0, 4.59, 12.21], [1.26, 2.52, 12.96], [-0.0, 0.46, 13.68], [1.26, 4.59, 14.39], [-0.01, 2.52, 15.17], [1.26, 0.46, 15.85], [-0.01, 4.58, 16.57], [1.26, 2.52, 17.39], [-0.01, 0.46, 18.01], [1.26, 4.58, 18.73], [-0.01, 2.54, 19.69], [1.26, 0.41, 20.11], [1.25, 4.26, 21.11], [1.28, 2.05, 22.08], [-0.01, 6.11, 22.16], [-0.0, 3.89, 23.31], [1.25, 5.88, 24.2], [-0.03, 1.79, 24.71], [1.26, 3.78, 25.51], [-0.01, 5.84, 26.29], [1.26, 1.71, 26.9], [-0.01, 3.75, 27.69], [1.25, 5.82, 28.44], [-0.01, 1.68, 29.12], [1.26, 3.74, 29.88], [-0.01, 5.8, 30.61], [1.26, 1.67, 31.32], [-0.0, 3.72, 32.06], [1.26, 5.78, 32.79], [-0.0, 1.65, 33.5], [1.26, 3.71, 34.25], [-0.0, 5.77, 34.97], [1.26, 1.64, 35.68], [-0.0, 3.7, 36.46], [1.26, 5.75, 37.15], [0.0, 1.62, 37.85], [1.26, 3.68, 38.68], [0.0, 5.73, 39.31], [1.27, 1.61, 40.01], [0.0, 8.52, 2.02], [1.27, 6.56, 2.95], [0.0, 10.67, 3.25], [1.27, 8.7, 4.21], [0.0, 6.64, 5.03], [1.27, 10.77, 5.56], [0.0, 8.73, 6.4], [1.26, 6.65, 7.16], [-0.0, 10.78, 7.8], [1.26, 8.72, 8.58], [-0.0, 6.66, 9.32], [1.26, 10.78, 10.01], [-0.0, 8.72, 10.77], [1.26, 6.66, 11.5], [-0.0, 10.78, 12.2], [1.26, 8.72, 12.96], [-0.0, 6.65, 13.68], [1.26, 10.78, 14.39], [-0.01, 8.71, 15.17], [1.26, 6.65, 15.86], [-0.01, 10.78, 16.57], [1.26, 8.71, 17.39], [-0.01, 6.66, 18.02], [1.26, 10.76, 18.73], [-0.01, 8.74, 19.69], [1.25, 6.63, 20.14], [1.26, 10.41, 21.12], [1.26, 8.21, 22.2], [-0.02, 12.25, 22.11], [-0.01, 10.07, 23.31], [1.25, 12.08, 24.2], [-0.01, 7.96, 24.58], [1.25, 9.97, 25.5], [-0.01, 12.03, 26.31], [1.25, 7.9, 26.88], [-0.01, 9.94, 27.7], [1.26, 12.01, 28.45], [-0.01, 7.88, 29.11], [1.26, 9.93, 29.88], [-0.01, 11.99, 30.62], [1.26, 7.86, 31.31], [-0.0, 9.92, 32.07], [1.26, 11.98, 32.79], [-0.0, 7.84, 33.5], [1.26, 9.9, 34.26], [-0.0, 11.96, 34.97], [1.26, 7.83, 35.68], [-0.0, 9.89, 36.46], [1.26, 11.94, 37.15], [0.0, 7.82, 37.85], [1.26, 9.87, 38.68], [0.0, 11.92, 39.31], [1.27, 7.8, 40.01], [2.53, 8.52, 2.02], [3.8, 6.56, 2.95], [2.53, 10.67, 3.25], [3.8, 8.7, 4.21], [2.53, 6.64, 5.03], [3.8, 10.77, 5.56], [2.53, 8.73, 6.4], [3.79, 6.65, 7.16], [2.53, 10.78, 7.8], [3.79, 8.72, 8.58], [2.53, 6.66, 9.32], [3.79, 10.78, 10.01], [2.53, 8.72, 10.77], [3.79, 6.66, 11.5], [2.52, 10.78, 12.21], [3.79, 8.72, 12.96], [2.52, 6.65, 13.68], [3.79, 10.78, 14.39], [2.52, 8.72, 15.17], [3.78, 6.66, 15.85], [2.52, 10.78, 16.57], [3.79, 8.71, 17.39], [2.52, 6.66, 18.02], [3.78, 10.77, 18.73], [2.52, 8.74, 19.69], [3.78, 6.62, 20.12], [3.79, 10.42, 21.12], [3.78, 8.22, 22.17], [2.53, 12.28, 22.14], [2.52, 10.08, 23.31], [3.78, 12.08, 24.2], [2.51, 7.96, 24.59], [3.77, 9.97, 25.51], [2.51, 12.04, 26.29], [3.77, 7.9, 26.9], [2.51, 9.95, 27.69], [3.78, 12.01, 28.44], [2.52, 7.88, 29.11], [3.78, 9.93, 29.88], [2.52, 11.99, 30.61], [3.79, 7.86, 31.31], [2.52, 9.92, 32.06], [3.79, 11.98, 32.79], [2.52, 7.84, 33.5], [3.79, 9.9, 34.26], [2.53, 11.96, 34.97], [3.79, 7.83, 35.68], [2.53, 9.89, 36.46], [3.79, 11.94, 37.15], [2.53, 7.82, 37.85], [3.79, 9.87, 38.68], [2.53, 11.92, 39.31], [3.79, 7.8, 40.01], [0.34, 1.11, 23.2]]}, "run_times": ["search for forms and paths on the learned potential PET-MAD, 13 runs (108 to 233 atoms): 2 to 433 s each on 8 vCPUs (AMD EPYC, Intel Xeon).", "search for forms and paths on the learned potential PET-MAD (233 atoms): 10,309 s on 16 vCPUs (AMD EPYC).", "force constants on the learned potential PET-MAD, from which DFT's optimiser starts, 17 runs (232 to 233 atoms): 76 to 300 s each on 8 vCPUs (AMD EPYC, Intel Xeon).", "r²SCAN relaxations of forms, paths and saddles in the DFT code, 20 runs (232 to 233 atoms): 18 to 139 s each on one H100.", "r²SCAN single point, with a search for lower electronic states, in the DFT code, 17 runs (108 to 233 atoms): 42 to 144 s each on one H100.", "PBEsol stresses of the perfect crystal, for its lattice, in the DFT code (1 atoms): 4 s on 16 vCPUs (AMD EPYC).", "PBEsol single point, with a search for lower electronic states, in the DFT code, 8 runs (108 to 233 atoms): 22 to 61 s each on one H100.", "RPBE stresses of the perfect crystal, for its lattice, in the DFT code (1 atoms): 5 s on 16 vCPUs (AMD EPYC).", "RPBE single point, with a search for lower electronic states, in the DFT code, 8 runs (108 to 233 atoms): 26 to 65 s each on one H100.", "r²SCAN relaxations of forms, paths and saddles in the DFT code, 4 runs (108 to 109 atoms): 180 to 434 s each on 8 vCPUs (AMD EPYC, AMD EPYC 9755).", "r²SCAN single point, with a search for lower electronic states, in the DFT code, 4 runs (108 to 109 atoms): 494 to 592 s each on 16 vCPUs (AMD EPYC).", "PBEsol single point, with a search for lower electronic states, in the DFT code, 2 runs (109 atoms): 425 to 431 s each on 16 vCPUs (AMD EPYC 9755).", "RPBE single point, with a search for lower electronic states, in the DFT code, 2 runs (109 atoms): 459 to 917 s each on 16 vCPUs (Intel Xeon 6975P-C, Intel Xeon Platinum 8375C)."]}